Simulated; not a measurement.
{"formula": "TlYP2S6", "space_group": "P2_1", "property": "effective masses", "method": {"name": "r²SCAN without spin–orbit coupling or phonons, as the bare bands' conductivity masses, averaged over each edge's carriers at 300 K", "program": "The DFT code and BoltzTraP2 26.3.1", "known_error": "In our tests against HSE06 with spin–orbit coupling, r²SCAN's mean masses were 8% off for the electrons of 12 semiconductors and 13% off for the holes of nine, which were mostly too light."}, "notes": ["A carrier's mass is the harmonic mean over directions.", "The distance to the next band is the least at one k-point, among the states within 0.1 eV of the edge.", "Spin–orbit coupling on its heavy atoms can change the masses markedly.", "Coordinates of k are in the reciprocal axes of the conventional cell.", "The remaining notes are on the crystal's structure and ground state.", "The gap in r²SCAN is typically 20 to 30% too narrow, by our tests."], "structure": {"cell": {"a": 6.5, "b": 7.318, "c": 10.138, "beta": 92.95}, "sites": [["Tl", "2a", 0.1872, 0, 0.4992], ["Y", "2a", 0.2851, 0.774, 0.9984], ["P", "2a", 0.1714, 0.2861, 0.8314], ["P", "2a", 0.3021, 0.5123, 0.7141], ["S", "2a", 0.099, 0.6989, 0.2485], ["S", "2a", 0.098, 0.7149, 0.7369], ["S", "2a", 0.1269, 0.4059, 0.011], ["S", "2a", 0.3374, 0.4261, 0.5319], ["S", "2a", 0.4008, 0.093, 0.8391], ["S", "2a", 0.4435, 0.0801, 0.1663]], "relaxed_in": "r²SCAN", "starting_structure": "a guess, made by putting other elements into another crystal's structure, and relaxing or resizing it with learned potentials"}, "values": {"electron_mass_mₑ": 1.5, "electron_masses_by_direction_mₑ": {"along b": 1.3, "at 12° from [10−1]": 1.3, "at 13° from [101]": 2.2}, "electron_density_of_states_mass_mₑ": 1.4, "effective_density_of_conduction_states_at_300_K_per_cm3": 4.3e+19, "conduction_bottom_at": "Γ", "distance_to_the_next_conduction_band_eV": 0.39, "hole_mass_mₑ": 1.5, "hole_masses_by_direction_mₑ": {"at 3° from a": 0.6, "along b": 3.7, "at 3° from the normal to the ab plane": 12}, "hole_density_of_states_mass_mₑ": 2.6, "effective_density_of_valence_states_at_300_K_per_cm3": 1e+20, "valence_top_at": "zone-boundary point k = (0.5, 0, −0.5)", "distance_to_the_next_valence_band_eV": 0.09}, "ground_state": {"method": "r²SCAN", "program": "dft", "energy_above_hull_meV_per_atom": 0, "magnetic_order": "none"}, "run_times": {"this_property": ["r²SCAN single point with band energies, 5 runs (20 atoms, 24 k-points): from 11 s (bands at 40 k-points) to 36 s (bands at 263 k-points) on 16 vCPUs, summing to 2.3 min.", "BoltzTraP2, band interpolation and Boltzmann transport (20 atoms, 4 bands, 539 irreducible k-points): 6 s on 4 vCPUs (AMD EPYC).", "Together these used 37 vCPU-minutes."]}}